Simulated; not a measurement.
{"material": "Pnma LaRhO₃(100) on F-43m AlP(110)", "family": "junctions of semiconductors and insulators", "design": {"substrate": "AlP", "film": "LaRhO3", "fit": 1}, "method": "One abrupt interface between two stoichiometric slabs in vacuum, at 0 K, with the film strained to the substrate. Indices are on the axes of each space group's standard setting. Each crystal was relaxed beforehand in r²SCAN+rVV10 in VASP. The learned potential PET-MAD ranked its faces and endings, and with D3 chose the arrangement, and but for magnetic metals and some other magnets set the film's thinning and inner displacements and each slab's far face, which DFT holds as they are. r²SCAN+rVV10 in our DFT code (PAW, 480 eV, dipole correction) relaxed up to 6 Å on each side of the interface, and the same atoms of each slab alone, for up to three pairs of endings. The values are those of the pair with the highest work of separation less the cost of its two cuts, which is the potential's less what the bare slabs gain in DFT. Band edges are those of the unstrained bulk crystals in HSE06, plus any spin–orbit shift from r²SCAN in VASP, lined up by the atoms' potentials in each slab's middle, and followed to the interface along any field there.", "check_against_measurements": {"summary": "The valence offsets were compared with published measurements on 103 pairs, whatever face was measured, and the conduction offsets on 40, many of them derived from measured gaps. They were 0.91 and 0.93 eV off (root mean square). Half of the valence offsets were within 0.38 eV, but 19 missed by over 1 eV, and the worst by 3.9 eV. Sorted afterwards, those with a face that is said to be made neutral by a partly filled plane, or with a warning of a field, did no better than predicting no change, and those with a gap of over 6 eV were about 1.2 eV off. The work and the dipole are unchecked. About a fifth of the library was added after this comparison: most of its magnets, ordered alloys and semimetals, every crystal of over 24 atoms, and those with Pr, Nd or a noble gas.", "properties": {"valence offset": {"bar": "missed, with a mean error in a change of 0.92 eV, against a bar of 0.35 and 1.76 for predicting no change", "least_change_taken_as_resolved": "0.95 eV"}, "conduction offset": {"bar": "missed, with a mean error in a change of 0.70 eV, against a bar of 0.35 and 1.42 for predicting no change", "least_change_taken_as_resolved": "0.95 eV"}}}, "known_limit": "Our DFT code often warns that a k-mesh, which is shifted off Γ, lacks the crystal's symmetry. For 107 bulk crystals with that warning, the HSE06 gaps were within 0.1 eV of VASP's. Its effect on the slabs is untested.", "warnings": ["Nothing tests how far the two crystals would react in time, or whether this interface could be grown. Other faces, endings or oxygen contents can give very different values."], "caution": "Some of these results are doubtful; see the notes after them.", "substrate": {"formula": "AlP", "space_group": "F-43m", "lattice_lengths_A": [5.464, 5.464, 5.464], "face": "(110)", "cells_in_the_ending": 1, "outer_planes_before_relaxing": "AlP, AlP at 1.9 Å", "on_the_relaxed_bare_face": "each element's outermost atom lies at a depth of 0.0 Å for P and 0.6 Å for Al", "hse06_gap_eV": 2.27, "r2scan_rvv10_gap_without_spin_orbit_coupling_eV": 1.86, "spin_orbit_coupling_included": false, "bare_ionisation_energy_eV": 6.28, "bare_electron_affinity_eV": 4.02}, "film": {"formula": "LaRhO3", "space_group": "Pnma", "lattice_lengths_A": [5.721, 7.881, 5.514], "face": "(100)", "cells_in_the_ending": 1, "outer_planes_before_relaxing": "O₂, LaO at 0.9 Å, Rh₂O at 1.2 Å, La at 1.5 Å", "on_the_relaxed_bare_face": "each element's outermost atom lies at a depth of 0.0 Å for O, 0.6 Å for La and 1.1 Å for Rh", "note": "The lattice lengths are the unstrained crystal's, and the bare levels the strained film's.", "hse06_gap_eV": 2.15, "r2scan_rvv10_gap_without_spin_orbit_coupling_eV": 0.87, "spin_orbit_coupling_included": true, "bare_ionisation_energy_eV": 5.48, "bare_electron_affinity_eV": 3.33}, "fit": "1 cell of LaRhO₃(100) on 2 of AlP(110), with [001] along [001], in 42.2 Å² and 120 atoms; the film is strained by −0.9% and −2.0% in the plane and +1.9% along its normal", "values": {"valence_offset_eV": 0.05, "conduction_offset_eV": -0.07, "work_of_separation_J_per_m2": 2.5, "shortest_distance_across_A": 1.78, "interface_dipole_eV": -0.76, "alignment": "between types I and II, as the two valence edges are nearly level"}, "standard_errors": {}, "definitions": {"valence_offset_eV": "The film's valence edge less the substrate's.", "conduction_offset_eV": "The film's conduction edge less the substrate's.", "work_of_separation_J_per_m2": "The energy to part the interface into two relaxed slabs, with the film still strained.", "shortest_distance_across_A": "The shortest distance between an atom of the substrate and one of the film.", "interface_dipole_eV": "How far joining raises the film's levels against the substrate's, from where a common vacuum level puts them."}, "search": ["the learned potential PET-MAD, with D3's dispersion, relaxed 32 placings of 2 pairs of endings, and has a work of separation of 2.45 J/m² for this one", "AlP ends, before relaxing and in one cell of its face, in AlP, AlP at 1.9 Å", "LaRhO₃ ends, before relaxing and in one cell of its face, in O₂, LaO at 0.9 Å, Rh₂O at 1.2 Å, La at 1.5 Å"], "other_endings": ["in the same DFT with LaRhO₃ ending in O, O at 0.6 Å, LaO at 1.5 Å, Rh₂O at 1.8 Å (the cut goes through a plane of O₂, and leaves it partly filled, with O), which ranks 0.32 J/m² behind: valence offset −0.03 eV, conduction offset −0.14 eV, dipole −0.14 eV and work of separation 2.32 J/m², with a bare ionisation energy of 6.17 eV for LaRhO₃ and O–P nearest across (its joined cell's furthest atom, of O, moved 0.66 Å; less sure, for a rearranged bare slab)"], "bonding": "shortest distance across 1.78 Å (O–Al, the film's atom first); contacts within 1.17 times their covalent radii and 0.7 Å of both atoms' shortest: O–Al 4.7 per nm² at 1.78–1.82 Å, Rh–P 4.7 per nm² at 2.48–2.52 Å, La–P 2.4 per nm² at 3.04 Å", "structure": {"cell_A": [[0.0, 5.464, 0.0], [-7.727, 0.0, 0.0], [0.0, 0.0, 56.0]], "symbols": "Al P Al P Al P Al P Al P Al P Al P Al P Al P Al P Al P Al P Al P Al P Al P Al P Al P Al P Al P Al P O O La O Rh Rh O La O O O O La O Rh Rh O La O O O O La O Rh Rh O La O O O O La O Rh Rh O La O O O O La O Rh Rh O La O O O O La O Rh Rh O La O O O O La O Rh Rh O La O O O O La O Rh Rh O La O O", "substrate_atoms": 40, "positions_from_the_learned_potential_A": [[-1.94, 2.33, 7.95], [-3.87, 1.22, 7.34], [-3.86, 0.0, 9.37], [-1.93, 4.1, 9.46], [-1.93, 2.72, 11.4], [-3.86, 1.34, 11.36], [-3.86, 0.0, 13.31], [-1.93, 4.1, 13.31], [-1.93, 2.73, 15.24], [-3.86, 1.37, 15.24], [-3.86, 0.0, 17.17], [-1.93, 4.1, 17.17], [-1.93, 2.73, 19.1], [-3.86, 1.37, 19.1], [-3.87, 5.45, 21.01], [-1.93, 4.1, 21.05], [-1.96, 2.69, 22.97], [-3.89, 1.37, 22.92], [-3.51, 5.39, 24.73], [-1.75, 3.91, 24.97], [-5.8, 2.33, 7.95], [-0.0, 1.22, 7.34], [-0.0, 0.0, 9.37], [-5.8, 4.1, 9.46], [-5.79, 2.72, 11.4], [-7.73, 1.34, 11.36], [0.0, 0.0, 13.31], [-5.8, 4.1, 13.31], [-5.8, 2.73, 15.24], [0.0, 1.37, 15.24], [0.0, 0.0, 17.17], [-5.8, 4.1, 17.17], [-5.8, 2.73, 19.1], [0.0, 1.37, 19.1], [-7.72, 5.44, 21.0], [-5.79, 4.08, 21.05], [-5.83, 2.72, 23.0], [-0.03, 1.37, 22.89], [-7.61, 5.44, 24.75], [-5.66, 4.13, 24.9], [-2.94, 3.81, 48.66], [-6.51, 3.81, 48.65], [-0.86, 4.75, 48.04], [-4.72, 1.62, 47.88], [-6.57, 2.17, 47.57], [-2.88, 2.17, 47.57], [-0.86, 2.54, 47.46], [-4.72, 4.7, 47.44], [-2.43, 0.35, 46.5], [-7.02, 0.35, 46.5], [-3.11, 3.02, 45.78], [-6.34, 3.02, 45.78], [-0.86, 1.87, 45.11], [-4.72, 5.29, 45.05], [-6.65, 4.75, 44.77], [-2.79, 4.74, 44.77], [-0.86, 4.19, 44.54], [-4.72, 2.07, 44.32], [-2.43, 0.95, 43.55], [-7.01, 0.95, 43.55], [-3.16, 3.69, 42.98], [-6.28, 3.69, 42.98], [-0.86, 4.84, 42.19], [-4.72, 1.46, 41.99], [-6.65, 2.02, 41.81], [-2.79, 2.01, 41.81], [-0.86, 2.57, 41.63], [-4.72, 4.65, 41.43], [-2.43, 0.34, 40.64], [-7.03, 0.34, 40.64], [-3.17, 3.07, 40.07], [-6.28, 3.07, 40.07], [-0.86, 1.92, 39.27], [-4.72, 5.3, 39.07], [-6.65, 4.75, 38.89], [-2.79, 4.75, 38.89], [-0.86, 4.19, 38.72], [-4.73, 2.12, 38.52], [-2.41, 0.96, 37.72], [-7.02, 0.96, 37.73], [-3.16, 3.69, 37.15], [-6.28, 3.69, 37.15], [-0.86, 4.84, 36.36], [-4.72, 1.46, 36.16], [-6.65, 2.02, 35.98], [-2.79, 2.01, 35.98], [-0.86, 2.57, 35.8], [-4.72, 4.65, 35.6], [-2.43, 0.34, 34.81], [-7.03, 0.34, 34.81], [-3.17, 3.07, 34.24], [-6.28, 3.07, 34.24], [-0.86, 1.92, 33.44], [-4.72, 5.3, 33.24], [-6.65, 4.75, 33.06], [-2.79, 4.75, 33.06], [-0.86, 4.19, 32.89], [-4.73, 2.12, 32.69], [-2.41, 0.96, 31.89], [-7.02, 0.96, 31.9], [-3.15, 3.69, 31.33], [-6.28, 3.69, 31.33], [-0.85, 4.79, 30.46], [-4.72, 1.44, 30.33], [-6.64, 2.0, 30.17], [-2.8, 1.99, 30.17], [-0.86, 2.5, 29.97], [-4.7, 4.63, 29.78], [-2.5, 0.32, 29.05], [-6.96, 0.34, 29.04], [-3.15, 3.0, 28.35], [-6.24, 3.04, 28.4], [-0.96, 1.9, 27.63], [-4.66, 5.21, 27.4], [-6.62, 4.71, 27.21], [-2.69, 4.67, 27.17], [-0.79, 4.26, 27.64], [-4.8, 2.03, 26.96], [-2.76, 0.93, 26.04], [-7.07, 0.95, 26.14]], "relaxed_positions_A": [[-1.94, 2.33, 7.95], [-3.87, 1.22, 7.34], [-3.86, 0.0, 9.37], [-1.93, 4.1, 9.46], [-1.93, 2.72, 11.4], [-3.86, 1.34, 11.36], [-3.86, 0.0, 13.31], [-1.93, 4.1, 13.31], [-1.93, 2.73, 15.24], [-3.86, 1.37, 15.24], [-3.86, 0.0, 17.17], [-1.93, 4.1, 17.17], [-1.93, 2.73, 19.1], [-3.86, 1.37, 19.1], [-3.88, 5.45, 21.02], [-1.95, 4.09, 21.06], [-2.0, 2.69, 22.99], [-3.92, 1.35, 22.94], [-3.52, 5.39, 24.76], [-1.77, 3.91, 25.0], [-5.8, 2.33, 7.95], [-0.0, 1.22, 7.34], [-0.0, 0.0, 9.37], [-5.8, 4.1, 9.46], [-5.79, 2.72, 11.4], [-7.73, 1.34, 11.36], [0.0, 0.0, 13.31], [-5.8, 4.1, 13.31], [-5.8, 2.73, 15.24], [0.0, 1.37, 15.24], [0.0, 0.0, 17.17], [-5.8, 4.1, 17.17], [-5.8, 2.73, 19.1], [0.0, 1.37, 19.1], [-7.73, 5.44, 21.01], [-5.8, 4.07, 21.07], [-5.87, 2.71, 23.03], [-0.06, 1.36, 22.9], [-7.63, 5.45, 24.78], [-5.68, 4.14, 24.94], [-2.91, 3.82, 48.65], [-6.48, 3.82, 48.65], [-0.83, 4.77, 48.03], [-4.7, 1.63, 47.87], [-6.54, 2.18, 47.56], [-2.85, 2.18, 47.57], [-0.83, 2.55, 47.45], [-4.69, 4.71, 47.43], [-2.4, 0.36, 46.49], [-6.99, 0.37, 46.49], [-3.08, 3.03, 45.77], [-6.31, 3.03, 45.77], [-0.83, 1.88, 45.1], [-4.69, 5.3, 45.04], [-6.62, 4.76, 44.76], [-2.76, 4.76, 44.76], [-0.83, 4.2, 44.53], [-4.69, 2.08, 44.31], [-2.4, 0.96, 43.54], [-6.98, 0.96, 43.54], [-3.13, 3.7, 42.97], [-6.25, 3.71, 42.98], [-0.83, 4.86, 42.18], [-4.69, 1.47, 41.98], [-6.63, 2.03, 41.8], [-2.76, 2.03, 41.8], [-0.83, 2.58, 41.62], [-4.69, 4.66, 41.43], [-2.4, 0.35, 40.63], [-7.0, 0.36, 40.63], [-3.14, 3.08, 40.06], [-6.26, 3.09, 40.06], [-0.83, 1.93, 39.26], [-4.69, 5.32, 39.07], [-6.63, 4.76, 38.89], [-2.76, 4.76, 38.88], [-0.83, 4.21, 38.71], [-4.7, 2.13, 38.51], [-2.38, 0.97, 37.71], [-6.99, 0.97, 37.72], [-3.13, 3.7, 37.14], [-6.25, 3.71, 37.15], [-0.83, 4.86, 36.35], [-4.69, 1.47, 36.15], [-6.63, 2.03, 35.97], [-2.76, 2.03, 35.97], [-0.83, 2.58, 35.79], [-4.69, 4.66, 35.6], [-2.4, 0.35, 34.8], [-7.0, 0.36, 34.8], [-3.14, 3.08, 34.23], [-6.26, 3.09, 34.23], [-0.83, 1.93, 33.43], [-4.69, 5.32, 33.24], [-6.63, 4.76, 33.06], [-2.76, 4.76, 33.05], [-0.83, 4.21, 32.88], [-4.7, 2.13, 32.68], [-2.38, 0.97, 31.88], [-6.99, 0.97, 31.89], [-3.13, 3.7, 31.33], [-6.25, 3.71, 31.33], [-0.82, 4.82, 30.46], [-4.69, 1.47, 30.31], [-6.61, 2.02, 30.17], [-2.77, 2.01, 30.16], [-0.83, 2.52, 29.98], [-4.67, 4.65, 29.79], [-2.47, 0.36, 29.01], [-6.94, 0.38, 29.01], [-3.13, 3.04, 28.38], [-6.22, 3.07, 28.41], [-0.92, 1.94, 27.63], [-4.63, 5.23, 27.4], [-6.59, 4.74, 27.21], [-2.66, 4.71, 27.18], [-0.76, 4.32, 27.65], [-4.76, 2.07, 26.97], [-2.74, 0.96, 26.04], [-7.04, 0.98, 26.13]], "largest_force_eV_per_A": 0.029}, "notes_on_the_results": {"warnings": ["Alone, the slab of LaRhO₃ has states deep in its gap, as a face that isn't fully reconstructed does. Its bare levels, the dipole and the work may therefore be far from a real surface's, and so may the line-up where the crystals hardly bond."]}, "run_times": ["structure search with the learned potential PET-MAD and D3 (120 atoms): 285 s on 16 vCPUs (AMD EPYC).", "r²SCAN+rVV10 potentials and edges of a bulk crystal in our DFT code, 2 runs (2 to 20 atoms): 6 to 12 s each on 16 vCPUs (AMD EPYC).", "HSE06 band edges of a bulk crystal in our DFT code (2 atoms): 4 s on 16 vCPUs (AMD EPYC).", "HSE06 band edges of a bulk crystal in our DFT code (20 atoms): 7 s on 60 vCPUs (AMD EPYC).", "r²SCAN+rVV10 relaxation of a slab in our DFT code, 5 runs (40 to 120 atoms): 38 to 497 s each on 16 vCPUs (AMD EPYC, Intel Xeon).", "r²SCAN+rVV10 single point of a slab in our DFT code, 5 runs (40 to 120 atoms): 11 to 201 s each on 16 vCPUs (AMD EPYC)."]}